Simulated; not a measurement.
{"formula": "In2S5", "space_group": "C2/c", "property": "orbital make-up of the electronic states", "method": {"name": "r²SCAN+rVV10, with Löwdin's projections of the states", "program": "our DFT code", "known_error": "In our tests on 61 crystals, our DFT code and VASP agreed within 0.05 eV on a centre and 1 point on a share nine times in ten, but another choice of orbitals often changes a share by 10 to 60% of itself, and typically moves a centre by 0.1 eV, or by 0.3 for an early metal's d and 0.7 for a metal's p."}, "notes": ["Our DFT code projects the states on free atoms' orbitals, made orthogonal by Löwdin's method, and our own script averages over energy, so counts and shares are approximate.", "A shell's centre is the mean energy of the middle 80% of its filled states, over all its element's atoms, and its marks are the means around their 10% and 90% points. Its count includes its share of the bonds, so a formally empty shell has one too.", "Energies are from the valence-band top, and states are counted down to −17 eV. A shell may have gaps between its marks, so its centre is a mean and needn't be a level. Weight in a distant band can pull a mark far out, and the centre too.", "The shares of the highest filled and the lowest empty state are means over any states that are degenerate with them. Those within 0.3 eV can differ, since a flatter band nearby can outweigh that state.", "The rest of the states lies in shells that aren't named, such as most elements' outer s, or in no orbital, as between the atoms.", "These states are calculated without spin–orbit coupling, which would split In 5p.", "The remaining notes are on the crystal's structure and ground state.", "The gap in r²SCAN+rVV10 is typically 20 to 30% too narrow, by our tests."], "caution": "The crystal's structure or ground state is in some doubt; see the notes after the results.", "structure": {"cell": {"a": 14.901, "b": 3.989, "c": 34.318, "beta": 100.05}, "sites": [["In", "8f", 0.0272, 0.2107, 0.4505], ["In", "8f", 0.1186, 0.2932, 0.6203], ["In", "8f", 0.2029, 0.1701, 0.7868], ["S", "4e", 0, 0.4041, 0.25], ["S", "8f", 0.022, 0.2026, 0.126], ["S", "8f", 0.0501, 0.2973, 0.798], ["S", "8f", 0.0713, 0.2962, 0.5413], ["S", "8f", 0.189, -0.0605, 0.9629], ["S", "8f", 0.199, 0.2315, 0.9148], ["S", "8f", 0.1913, 0.1743, 0.7083], ["S", "8f", 0.2171, -0.0791, 0.8676]], "relaxed_in": "r²SCAN+rVV10", "starting_structure": "a guess, made by putting other elements into another crystal's structure, and relaxing or resizing it with learned potentials"}, "values": {"filled_shells": {"In 5s": {"electrons_per_atom": 1.0, "centre_eV": -6.29, "lower_mark_eV": -12.9, "upper_mark_eV": -2.8}, "In 5p": {"electrons_per_atom": 1.5, "centre_eV": null, "lower_mark_eV": null, "upper_mark_eV": -2.0}, "S 3p": {"electrons_per_atom": 4.4, "centre_eV": -3.11, "lower_mark_eV": -6.8, "upper_mark_eV": -0.9}}, "shares_within_0.3_eV_of_the_valence_band_top_percent": {"S 3p": 87, "In 5s": 5, "In 5p": 3, "the rest": 5}, "shares_within_0.3_eV_of_the_conduction_band_bottom_percent": {"In 5s": 41, "S 3p": 38, "In 5p": 3, "the rest": 17}, "shares_of_the_highest_filled_state_percent": {"S 3p": 87, "In 5s": 6, "In 5p": 2, "the rest": 5}, "shares_of_the_lowest_empty_state_percent": {"In 5s": 45, "S 3p": 35, "In 5p": 2, "the rest": 18}}, "ground_state": {"method": "r²SCAN+rVV10", "program": "our DFT code", "energy_above_hull_meV_per_atom": 81, "magnetic_order": "none"}, "notes_on_the_results": {"notes": ["Part of In 5p lies far down, among the s bands, which pull its lower mark down to −13.9 eV, and can pull its centre too, which comes out at −6.29 eV, so neither is given as a value.", "The remaining notes are on the crystal's structure and ground state.", "The crystal's relaxation moved far from the starting structure.", "Another structure of this formula, one built by analogy with a form of In₂Te₅, in space group Cc, lies 8 meV per atom below the crystal."]}, "run_times": {"this_property": ["Our DFT code, r²SCAN+rVV10 single point with density of states (42 atoms, 7×7×7 k-mesh, 15×15×15 k-mesh for the density of states): 31 min on 16 vCPUs (AMD EPYC)."]}}